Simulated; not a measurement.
{"title": "Ordered monolayers of R–SH (R = 1H,1H,2H,2H-perfluorodecyl) on bare θ-TaN(0001), ending in Ta", "method": "Plane-wave PAW DFT in VASP 6.6.1, at 0 K with no vibrations. rev-vdW-DF2 relaxed the structures, and r²SCAN+rVV10, optB88-vdW and BEEF-vdW are single points on those. The three vdW-DFs use VASP's recommended PAW datasets at 500 eV, and r²SCAN+rVV10 harder ones at 600 eV. The single points have real-space projectors, a dipole correction and on a metal a finer mesh of k-points than the relaxations. Smearing is Gaussian, of 0.15 eV on a metal and otherwise 0.03, and energies are extrapolated to none. At each density, rigid molecules with extended chains were packed from random starts, the learned potential PET-MAD-S with D3 relaxed and varied the best of those, and DFT relaxed the lowest few. The free molecule is the lowest of up to four conformers, with its chain extended.", "known_errors": "This kind of calculation missed our marks against measured monolayers, each of which was compared at its measured density, or else at the one with the lowest energy per molecule. For 33 layers the change of work function was off by 0.5 to 0.6 eV (69 to 87%, by the functional), mostly too negative, which is about as poor as guessing one value. Only 8 of those were measured from a clean face, and there rev-vdW-DF2 was off by 0.4 eV (56%). The tilts of 22 were off by 23° (109%), mostly too large. The thicknesses of 13 were off by 18%, and the densities of 18 by 19%, both mostly too small. The energies are unchecked. A second, harder search of 55 random layers found a packing over 0.1 eV lower for 3 of them, by up to 0.3 eV (16%). It moved their changes of work function, which depend strongly on the packing, by about 0.14 eV (12%) on average, and by up to 1.6 eV. Finer k-points moved 16 layers' energies by at most 0.02 eV (0.3% on average). The layer is a perfect crystal with at most three molecules in its cell, on a flat face. So small a cell can space the heads unevenly, which overstates a layer's crowding. A real layer has disordered chains, domains and pinholes, and may rebuild the face, as thiolates do on Cu, Ag and Au by binding adatoms. The search started from the stated form of the head, with acidic protons free to move, so another form may be lower. No barrier to forming the layer, or to its falling apart, was calculated. The energies leave out the entropy that a gas loses on binding, and any solvent, so they don't by themselves say which density forms. ", "face": {"name": "bare θ-TaN(0001), ending in Ta", "made": "The slab was cut from the bulk crystal, with 7 atomic layers, and Ta outermost on both sides. The lowest 3 are held at the bulk's places. It keeps the lattice constants of r²SCAN+rVV10, and was relaxed again in each layer's own cell.", "caveat": "θ-TaN has the structure of WC, and isn't the usual hexagonal phase, ε. Barrier films are mostly cubic or amorphous.", "known_error": "The values are for the face as it was prepared, unless a doubt says otherwise."}, "molecule": {"formula": "C₁₀H₅F₁₇S", "smiles": "SCCC(F)(F)C(F)(F)C(F)(F)C(F)(F)C(F)(F)C(F)(F)C(F)(F)C(F)(F)F", "R": "1H,1H,2H,2H-perfluorodecyl"}, "equation": "R–SH → RS* + ½ H₂", "notation": "* marks what is on the face, and a negative energy is downhill from the clean face and the gas. A tilt is from the face's normal, and the thickness runs from the clean face's highest atom to each molecule's highest, both other than H, and is averaged over the cell's molecules. The change of work function is that of the vacuum level over the face, against that under the slab.", "layers": [{"molecules_per_nm²": 3.84, "area_per_molecule_Å²": 26.0, "molecules_in_the_cell": 2, "k_points": "4×8", "energy_per_area_in_rev-vdW-DF2_eV_per_nm²": -13.9, "work_function_of_the_clean_slab_eV": {"rev-vdW-DF2": 5.29, "r²SCAN+rVV10": 5.24, "optB88-vdW": 5.26, "BEEF-vdW": 5.25}, "tilt_of_each_tail_degrees": [21, 21], "thickness_Å": 14.6, "gauche_bonds_within_the_cell's_tails": 1, "each_molecule's_bonds_to_the_face_Å": ["S–Ta 2.44, S–Ta 2.46, S–Ta 2.72", "S–Ta 2.44, S–Ta 2.45, S–Ta 2.76"], "packings_relaxed_with_the_potential": 80, "DFT's_other_packings_above_it_eV_per_molecule": [0.03, 0.04]}, {"molecules_per_nm²": 3.36, "area_per_molecule_Å²": 29.7, "molecules_in_the_cell": 1, "k_points": "8×8", "energy_per_area_in_rev-vdW-DF2_eV_per_nm²": -12.0, "work_function_of_the_clean_slab_eV": {"rev-vdW-DF2": 5.26, "r²SCAN+rVV10": 5.25, "optB88-vdW": 5.26, "BEEF-vdW": 5.26}, "tilt_of_each_tail_degrees": [34], "thickness_Å": 13.4, "gauche_bonds_within_the_cell's_tails": 0, "each_molecule's_bonds_to_the_face_Å": ["S–Ta 2.45, S–Ta 2.47, S–Ta 2.74"], "packings_relaxed_with_the_potential": 67, "DFT's_other_packings_above_it_eV_per_molecule": [0.01, 0.01]}, {"molecules_per_nm²": 2.69, "area_per_molecule_Å²": 37.2, "molecules_in_the_cell": 1, "k_points": "6×9", "energy_per_area_in_rev-vdW-DF2_eV_per_nm²": -9.7, "work_function_of_the_clean_slab_eV": {"rev-vdW-DF2": 5.29, "r²SCAN+rVV10": 5.24, "optB88-vdW": 5.27, "BEEF-vdW": 5.25}, "tilt_of_each_tail_degrees": [50], "thickness_Å": 11.0, "gauche_bonds_within_the_cell's_tails": 0, "each_molecule's_bonds_to_the_face_Å": ["S–Ta 2.45, S–Ta 2.47, S–Ta 2.74"], "packings_relaxed_with_the_potential": 65, "DFT's_other_packings_above_it_eV_per_molecule": [0.09, 0.13]}], "between_the_densities": {"molecules_per_nm²_with_the_lowest_energy_per_molecule": {"rev-vdW-DF2": 2.69, "r²SCAN+rVV10": 2.69, "optB88-vdW": 3.84, "BEEF-vdW": 3.36}, "one_density_is_within_0.05_eV_of_the_lowest_in_every_method": true, "note": "An added molecule's energy is a small difference between two layers, which magnifies their errors several times."}, "structure_of_one_layer": {"molecules_per_nm²": 3.36, "cell_Å": [[5.075, 2.93, 0.0], [-5.075, 2.93, 0.0], [0.0, 0.0, 42.0]], "atoms_Å": ["Ta 0.00 2.93 1.00 held", "N 0.85 4.39 2.44 held", "Ta 0.00 2.93 3.88 held", "N 0.85 4.40 5.33", "Ta 0.00 2.93 6.78", "N 0.84 4.40 8.21", "Ta 0.00 2.93 9.65", "Ta 2.54 1.47 1.00 held", "N 3.38 2.93 2.44 held", "Ta 2.54 1.47 3.88 held", "N 3.38 2.93 5.34", "Ta 2.54 1.47 6.78", "N 3.38 2.93 8.23", "Ta 2.52 1.42 9.68", "Ta -2.54 1.47 1.00 held", "N -1.69 2.93 2.44 held", "Ta -2.54 1.47 3.88 held", "N -1.69 2.93 5.33", "Ta -2.54 1.47 6.78", "N -1.68 2.93 8.19", "Ta -2.54 1.52 9.68", "Ta 0.00 0.00 1.00 held", "N 0.85 1.47 2.44 held", "Ta 0.00 0.00 3.88 held", "N 0.85 1.46 5.33", "Ta -0.00 -0.00 6.78", "N 0.84 1.46 8.21", "Ta 0.02 -0.00 9.70", "S -2.00 -0.01 11.54", "C -0.36 -0.26 12.44", "C -0.12 0.70 13.60", "C 1.11 0.22 14.36", "F 2.24 0.32 13.56", "F 0.97 -1.11 14.68", "C 1.41 0.99 15.68", "F 0.29 0.90 16.47", "F 1.61 2.31 15.36", "C 2.65 0.49 16.50", "F 2.53 -0.86 16.70", "F 3.76 0.72 15.73", "C 2.86 1.17 17.90", "F 1.76 0.91 18.66", "F 2.97 2.52 17.71", "C 4.14 0.67 18.67", "F 4.04 -0.68 18.83", "F 5.24 0.95 17.91", "C 4.35 1.32 20.09", "F 4.49 2.66 19.93", "F 3.24 1.07 20.85", "C 5.59 0.77 20.86", "F 6.72 0.99 20.12", "F 5.45 -0.57 21.06", "C 5.83 1.41 22.27", "F 4.79 1.18 23.09", "F 6.94 0.84 22.80", "F 6.04 2.74 22.17", "H 0.56 -0.24 11.78", "H -0.45 -1.30 12.78", "H -0.98 0.71 14.29", "H 0.05 1.73 13.24"]}, "run_times": ["rev-vdW-DF2 relaxation of a molecule in VASP, with the learned potential PET-MAD-S choosing the steps, 2 runs (33 atoms): 560 to 885 s each on 32 vCPUs (AMD EPYC).", "single points of a molecule in VASP, in rev-vdW-DF2, optB88-vdW, BEEF-vdW (33 atoms): 979 s on 32 vCPUs (AMD EPYC).", "single points of a molecule in VASP, in r²SCAN+rVV10 (33 atoms): 434 s on 32 vCPUs (AMD EPYC).", "rev-vdW-DF2 relaxation of a molecule in VASP, with the learned potential PET-MAD-S choosing the steps (2 atoms): 160 s on 8 vCPUs (AMD EPYC).", "single points of a molecule in VASP, in rev-vdW-DF2, optB88-vdW, BEEF-vdW (2 atoms): 206 s on 8 vCPUs (AMD EPYC).", "single points of a molecule in VASP, in r²SCAN+rVV10 (2 atoms): 183 s on 8 vCPUs (AMD EPYC).", "search over packings with the learned potential PET-MAD-S and D3 (113 atoms): 785 s on 32 vCPUs (AMD EPYC).", "rev-vdW-DF2 relaxation in VASP, with the learned potential PET-MAD-S choosing the steps, 9 runs (60 to 113 atoms): 1,523 to 6,344 s each on 32 vCPUs (AMD EPYC, Intel Xeon).", "rev-vdW-DF2 relaxation in VASP, with the learned potential PET-MAD-S choosing the steps, 7 runs (28 to 49 atoms): 1,477 to 2,481 s each on 16 vCPUs (AMD EPYC).", "single points in VASP, in rev-vdW-DF2, optB88-vdW, BEEF-vdW, 4 runs (60 to 113 atoms): 1,818 to 6,356 s each on 32 vCPUs (AMD EPYC, Intel Xeon).", "single points in VASP, in r²SCAN+rVV10, 6 runs (28 to 113 atoms): 2,602 to 18,709 s each on 32 vCPUs (AMD EPYC, Intel Xeon).", "single points in VASP, in rev-vdW-DF2, with spin, 3 runs (60 to 113 atoms): 810 to 1,893 s each on 32 vCPUs (AMD EPYC).", "single points in VASP, in rev-vdW-DF2, optB88-vdW, BEEF-vdW, 4 runs (28 to 49 atoms): 1,709 to 3,958 s each on 16 vCPUs (AMD EPYC, Intel Xeon).", "search over packings with the learned potential PET-MAD-S and D3, 2 runs (60 to 67 atoms): 230 to 243 s each on 16 vCPUs (Intel Xeon)."]}